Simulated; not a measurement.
{"formula": "Ba5Ge2Te2", "space_group": "Cmce", "property": "Bader charges", "method": {"name": "r²SCAN+rVV10, with Bader's analysis of the density", "program": "our DFT code", "known_error": "In our tests on over 100 crystals, our DFT code's and VASP's mean charges of an element differed by 0.01 e in the median, and by about 0.3 e at most, in perchlorates, where our DFT code's match a calculation with all the electrons."}, "notes": ["Sites are numbered by element in the order of the structure's list, and are given only where an element's atoms differ by 0.05 e or more.", "A Bader charge is not an oxidation state: in a salt it's usually smaller, and in an alloy it also counts how the atoms share the space.", "Our own script averages the atoms' charges, and gives any maximum of the density on a bond between two like atoms of a non-metal or metalloid to those atoms.", "The values leave out spin–orbit coupling.", "The remaining notes are on the crystal's structure and ground state.", "Without spin–orbit coupling, a narrow gap in r²SCAN+rVV10 of a compound of Sb, Te, Hg or Tl can be too wide as well as too narrow."], "values": {"mean_charges_e": {"Ba": 1.24, "Ge": -1.67, "Te": -1.43}, "charges_of_unlike_sites_e": {"Ba1": 1.19, "Ba2": 1.25}, "mean_basin_volumes_Å3": {"Ba": 30.6, "Ge": 42.5, "Te": 52.5}}, "structure": {"cell": {"a": 17.398, "b": 8.875, "c": 8.884}, "sites": [["Ba", "4a", 0, 0, 0], ["Ba", "16g", 0.1322, 0.1714, 0.3307], ["Ge", "8f", 0, 0.1088, 0.6081], ["Te", "8d", 0.2042, 0, 0]], "relaxed_in": "r²SCAN+rVV10", "starting_structure": "a guess, made by putting other elements into another crystal's structure, and relaxing or resizing it with learned potentials"}, "ground_state": {"method": "r²SCAN+rVV10", "program": "our DFT code", "energy_above_hull_meV_per_atom": 0, "magnetic_order": "none"}, "run_times": {"this_property": ["Our DFT code, r²SCAN+rVV10 single point with Bader charges (18 atoms, 72 k-points): 26 s on 16 vCPUs (Intel Xeon)."]}}